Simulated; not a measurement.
{"reaction": "TaI5 + Si2H6 → TaHI4 + SiH3SiH2I", "what": "Exchange of ligands in the gas: I on Ta changes places with H on the Si of Si2H6.", "about": "One reaction of two uncharged molecules in the gas. The first is a precursor for atomic layer or chemical vapour deposition, a fragment of one or the product of its earlier exchanges, and the other a co-reactant, etchant, by-product or radical that it may meet. Such reactions run where doses overlap, and are only analogues of those on a surface. The reaction was listed by rule, so the same pair may react faster in another way, and its molecules may never have been made. Each is taken as a monomer, though some, such as BH3 and many of Al's, dimerise. Formulas show which atoms are joined, and no multiple bonds.", "method": {"program": "PySCF 2.15.1, in Gaussian basis sets with density fitting. Elements beyond Kr have scalar-relativistic core potentials, and lighter ones no relativity.", "search": "The learned potential OrbMol-v2 searched each molecule's shapes, conformers and spins. It sought the path from random guesses with the bonds half made, and by drawing the free molecules together, and followed each saddle down on both sides. Isomers of one complex are taken to interconvert freely.", "structures": "The lowest few forms of each molecule and the lowest path's saddles were relaxed in ωB97X-D3(BJ), in def2-TZVP with def2-SVP on C and H. So were that path's intermediates, and the reactants' complex and the deepest one where the potential binds them by over 34 kJ/mol, in one whole spin. That functional also gave the harmonic vibrations (by finite differences), the dipoles, the Mayer bond orders and the Hirshfeld charges, whose free atoms are spherical, spin-restricted Hartree–Fock ones.", "energies": "Single points on those structures in def2-TZVPD, with no counterpoise correction. ωB97M-V is the main method, and each molecule has the spin that is lowest in it. Open shells are unrestricted, and so is a singlet saddle, pair's complex or molecule with a partly filled d shell, where ωB97X-D3(BJ) finds that lower. Those states were tested for stability only in that functional, from which the others start. The d⁰ molecules of Cr, Ru and Os were tested too, unless a doubt says otherwise, but are taken as open shells only where all four functionals prefer that by 8 kJ/mol or more, since exact exchange favours it. Other singlet molecules are restricted and untested. r²SCAN has no exact exchange, and usually puts barriers too low. Spin–orbit coupling is left out, but for the levels of free O, OH and halogen atoms, which are from separate first-order PBE0 runs in our DFT code.", "CCSD(T)": "On restricted Hartree–Fock orbitals with a frozen core, in def2-TZVPP, plus MP2's change on going to def2-QZVPP. It isn't extrapolated to a complete basis. Transition metals' outer s and p shells, and the d shells of Ga to Br and In to I, are correlated in these valence bases with no counterpoise correction, which overbinds their saddles and complexes (by up to 26 kJ/mol, or 39%, in a few tests in MP2).", "thermal_terms": "Ideal gases at 1 bar, of rigid rotors with unscaled harmonic vibrations, each in one conformer. The entropy of modes under about 100 cm⁻¹ is damped by Grimme's formula. All the methods share these terms.", "rates": "Transition-state theory from the free reactants over each saddle, with Eckart's tunnelling. That is in series with their meeting, as hard spheres 5 Å across, and with the products' parting, by detailed balance with such a meeting (or for a single product, with its falling apart at kT/h). They're forward rates, in the limit of high pressure, with any complex in a steady state. An error of 10 kJ/mol changes one eightfold at 300 °C. The shared entropies' error can be tenfold too, and isn't in the spread."}, "known_errors": ["Against measurements on small molecules, ωB97M-V missed three of our five marks. Its reaction enthalpies are off by 7 kJ/mol on average (8%) in 27 cases with no transition metal, which passed, and by 20 (24%) in 14 with one, which missed. Its 16 rates of abstraction are off threefold on average, which passed. Its 12 other rates are off twentyfold, and their changes between like cases by 106%, which missed. The worst are its only two of transition metals: Ti(NMe2)4 with NH3 is ten million times too slow, for no known reason, and Fe(CO)4 with H2, which changes spin, 20,000 times too fast. Its 20 activation energies are off by 7 kJ/mol (42%), which missed. In that order CCSD(T), which lacks that Ti case, is off by 6%, 16%, elevenfold, eightfold and 21%. Four more cases have no calculated rate. Nearly all the rates are of silanes and germanes, and none is of Mo, W, Ru, Rh or Ir, nor of an exchange between centres, a silylation, an addition to an oxo or a transfer of O.", "In 47 random cases with a rate, most of them small, a separate search from other random starts gave one over ten times higher in 1 (2%), by 300,000 times, and over ten times lower in 2.", "DFT refines only the potential's lowest saddle for a stage, unless that fails. "], "molecules": {"TaI5": {"spin": "singlet", "reacting_bonds": ["Ta–I 2.61 Å, order 1.26"], "charges_e": ["Ta +0.34"], "dipole_D": 0.01, "symmetry_number": 6}, "Si2H6": {"spin": "singlet", "reacting_bonds": ["Si–H 1.49 Å, order 0.95"], "charges_e": ["Si +0.20"], "dipole_D": 0.0, "symmetry_number": 6}, "TaHI4": {"spin": "singlet", "reacting_bonds": ["Ta–H 1.72 Å, order 0.93"], "charges_e": ["Ta +0.34"], "dipole_D": 0.78, "symmetry_number": 2}, "SiH3SiH2I": {"spin": "singlet", "reacting_bonds": ["Si–I 2.43 Å, order 1.12"], "charges_e": ["Si +0.19"], "dipole_D": 1.35, "symmetry_number": 1}}, "reaction_enthalpy_at_298_K_kJ_mol": {"ωB97M-V": 9.0, "PW6B95-D3(BJ)": 25.9, "PBE0-D3(BJ)": 16.7, "r²SCAN-D4": 16.9, "CCSD(T)": 23.0, "range": "16.9 kJ/mol, 92% of their mean size", "signs": "agree"}, "of_which_zero_point_kJ_mol": 2.3, "reaction_entropy_at_298_K_J_mol_K": 30.0, "ωB97M-V_reaction_free_energy_at_1_bar_kJ_mol": {"100 °C": -2.3, "200 °C": -5.5, "300 °C": -8.7, "400 °C": -11.9}, "paths": [{"whole_spin": "singlet", "tries": 192, "path": "The lowest found. A lower one may exist.", "stages": [{"saddle_between": "the reactants' complex and the products' complex, by descents in DFT", "imaginary_mode_cm-1": "145i", "enthalpy_over_the_free_reactants_at_298_K_kJ_mol": {"ωB97M-V": 56.2, "PW6B95-D3(BJ)": 46.9, "PBE0-D3(BJ)": 46.6, "r²SCAN-D4": 64.9, "range": "18.3 kJ/mol, 34% of their mean size", "signs": "agree"}, "of_which_zero_point_kJ_mol": 4.3, "entropy_at_298_K_J_mol_K": -167.0, "parting": ["Ta–I 2.89 Å, order 0.61", "Si–H 1.80 Å, order 0.29"], "forming": ["Ta–H 1.79 Å, order 0.58", "Si–I 2.64 Å, order 0.70"], "other_bonds_between_the_two": ["Ta–Si 3.34 Å, order 0.18"], "charge_on_the_first_reactants_atoms_e": 0.07, "structure_Å": "Ta 0.00 0.00 0.00; I 0.24 2.61 0.45; I 2.44 -0.46 0.75; I -2.78 0.60 -0.47; I 0.08 -0.07 -2.61; I -0.80 -2.45 0.56; Si -3.97 2.71 2.05; H -5.22 2.20 1.42; H -4.27 3.24 3.41; H -3.43 3.82 1.22; Si -2.39 1.01 2.11; H -0.91 0.17 1.53; H -1.32 1.51 3.02; H -2.92 -0.28 2.61"}]}], "rates": {"°C": [100, 200, 300, 400], "log10_rate_constant_cm3_per_molecule_and_s": {"ωB97M-V": [-23.1, -21.3, -20.1, -19.3], "PW6B95-D3(BJ)": [-21.8, -20.3, -19.3, -18.6], "PBE0-D3(BJ)": [-21.7, -20.3, -19.3, -18.6], "r²SCAN-D4": [-24.3, -22.3, -20.9, -20.0], "range": [2.6, 2.0, 1.6, 1.4]}, "ωB97M-V_log10_chance_per_collision": [-13.5, -11.8, -10.7, -9.9], "ωB97M-V_limited_at_300_°C_by": "a saddle", "ωB97M-V_tunnelling_factor_at_the_highest_saddle": [1.0, 1.0, 1.0, 1.0]}, "run_times": ["search over shapes, conformers and spins, with the learned potential OrbMol-v2, 4 runs (6 to 8 atoms): 12 to 24 s each on 4 vCPUs (AMD EPYC, Intel Xeon).", "ωB97X-D3(BJ) relaxations and vibrations, and single points in four functionals, in PySCF, 2 runs (6 atoms): 664 to 1,069 s each on 8 vCPUs (AMD EPYC).", "ωB97X-D3(BJ) relaxations and vibrations, and single points in four functionals, in PySCF, 2 runs (8 atoms): 60 to 202 s each on 4 vCPUs (AMD EPYC).", "search for a reaction's path, with the learned potential OrbMol-v2, 2 runs (14 atoms): 269 to 698 s each on 16 vCPUs (AMD EPYC).", "ωB97X-D3(BJ) saddle search and vibrations, and single points in four functionals, in PySCF (14 atoms): 5,857 s on 16 vCPUs (AMD EPYC).", "CCSD(T) in a triple-zeta basis, and MP2 in that and a quadruple-zeta one, in PySCF (6 atoms): 3,998 s on 32 vCPUs (AMD EPYC).", "CCSD(T) in a triple-zeta basis, and MP2 in that and a quadruple-zeta one, in PySCF (8 atoms): 59 s on 4 vCPUs (AMD EPYC).", "CCSD(T) in a triple-zeta basis, and MP2 in that and a quadruple-zeta one, in PySCF (6 atoms): 2,129 s on 16 vCPUs (Intel Xeon).", "CCSD(T) in a triple-zeta basis, and MP2 in that and a quadruple-zeta one, in PySCF (8 atoms): 237 s on 8 vCPUs (AMD EPYC)."]}